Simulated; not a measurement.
{"formula": "TaNiPt4", "space_group": "Cmmm", "property": "magnetic ground state among collinear orders", "method": {"name": "r²SCAN", "program": "dft", "known_error": "On metals of V to Ni other than oxides and halides in our tests, it told rightly whether a magnet has a net moment or is an antiferromagnet in 82 of 96, made strong magnets' net moments 14% too large on average, and gave moments to 13 of 22 that have no magnetic order. Its competing phases and elements may have used any of our builds. Put on one zero, their energies agreed within 0.13 meV per atom in nine of ten, but about one magnetic run in fifty ended in another state."}, "notes": ["The values leave out spin–orbit coupling."], "values": {"magnetic_order": "none", "kind_of_order_is_decided_in_this_method": true, "net_moment_μB_per_formula_unit": 0.0}, "structure": {"cell": {"a": 3.883, "b": 11.737, "c": 3.901}, "sites": [["Ta", "2a", 0, 0, 0], ["Ni", "2c", 0.5, 0, 0.5], ["Pt", "4i", 0, 0.3453, 0], ["Pt", "4j", 0, 0.1607, 0.5]], "relaxed_in": "r²SCAN", "starting_structure": "a guess, made by putting other elements into another crystal's structure, and relaxing or resizing it with learned potentials"}, "ground_state": {"method": "r²SCAN", "program": "dft", "energy_above_hull_meV_per_atom": 0}, "notes_on_the_results": {"notes": ["Weak moments appear on a coarse mesh of k-points, but not on the finest."]}}